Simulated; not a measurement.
{"formula": "GdP7", "space_group": "P2_1/c", "property": "altermagnetism and spin splitting", "method": {"name": "r²SCAN", "program": "dft", "known_error": "Its classing of a given order agreed with a second analysis for all 137 antiferromagnets in our tests, so it is as sure as the calculated order and structure."}, "notes": ["These values belong to the calculated collinear order, which may well not be the real one, and another order would have others.", "The remaining notes are on the crystal's structure and ground state.", "r²SCAN can choose the wrong magnetic order, or give one to a crystal that really has none."], "caution": "Some of these results are doubtful; see the notes after them.", "values": {"is_altermagnet": false, "largest_spin_moment_within_a_sphere_μB": 7.02, "best_other_order_less_best_altermagnet_meV_per_magnetic_atom": -0.2}, "structure": {"cell": {"a": 6.832, "b": 11.576, "c": 10.103, "beta": 128.95}, "sites": [["Gd", "4e", 0.1114, 0.1521, 0.2162], ["P", "4e", 0.1647, 0.0128, 0.5056], ["P", "4e", 0.2564, 0.5971, 0.6724], ["P", "4e", 0.284, 0.7201, 0.2502], ["P", "4e", 0.3042, 0.6622, 0.0493], ["P", "4e", 0.3078, 0.0325, 0.909], ["P", "4e", 0.3079, 0.1906, 0.0279], ["P", "4e", 0.3613, 0.1151, 0.7379]], "relaxed_in": "r²SCAN", "starting_structure": "a guess, made by putting other elements into another crystal's structure, and relaxing or resizing it with learned potentials"}, "ground_state": {"method": "r²SCAN", "program": "dft", "energy_above_hull_meV_per_atom": 33, "magnetic_order": "antiferromagnetic", "kind_of_order_is_decided_in_this_method": false}, "notes_on_the_results": {"notes": ["In the calculated order, spins are opposed in all of the Gd–Gd pairs at 5.04 Å and in all at 5.54 Å. The real crystal's pattern can be another.", "It isn't an altermagnet, since an inversion takes one spin's atoms to the other's, which makes the two spins' bands the same at every k-point. Of the orders that were searched, the best altermagnet lies within 1 meV per Gd of it, which is too close to rank. That compares the best order of each sort on the structure and k-points of the search's rougher runs, and so leaves out what each gains by relaxing.", "The remaining notes are on the crystal's structure and ground state.", "The magnetic order is undecided, since the lowest states are too close to rank with confidence.", "At its size, the gap in r²SCAN is typically 20 to 40% too narrow, by our tests, and can be under half the real one."]}}